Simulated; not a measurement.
{"reaction": "Al(CH3)2Cl + Al(N(CH3)2)3 → Al(N(CH3)2)(CH3)Cl + Al(N(CH3)2)2(CH3)", "what": "Exchange of ligands in the gas: CH3 on Al changes places with N(CH3)2 on the Al of Al(N(CH3)2)3.", "about": "One reaction of two uncharged molecules in the gas. The first is a precursor for atomic layer or chemical vapour deposition, a fragment of one or the product of its earlier exchanges, and the other a co-reactant, etchant, by-product or radical that it may meet. Such reactions run where doses overlap, and are only analogues of those on a surface. The reaction was listed by rule, so the same pair may react faster in another way, and its molecules may never have been made. Each is taken as a monomer, though some, such as BH3 and many of Al's, dimerise. Formulas show which atoms are joined, and no multiple bonds.", "method": {"program": "PySCF 2.15.1, in Gaussian basis sets with density fitting. Elements beyond Kr have scalar-relativistic core potentials, and lighter ones no relativity.", "search": "The learned potential OrbMol-v2 searched each molecule's shapes, conformers and spins. It sought the path from random guesses with the bonds half made, and by drawing the free molecules together, and followed each saddle down on both sides. Isomers of one complex are taken to interconvert freely.", "structures": "The lowest few forms of each molecule and the lowest path's saddles were relaxed in ωB97X-D3(BJ), in def2-TZVP with def2-SVP on C and H. So were that path's intermediates, and the reactants' complex and the deepest one where the potential binds them by over 34 kJ/mol, in one whole spin. That functional also gave the harmonic vibrations (by finite differences), the dipoles, the Mayer bond orders and the Hirshfeld charges, whose free atoms are spherical, spin-restricted Hartree–Fock ones.", "energies": "Single points on those structures in def2-TZVPD, with no counterpoise correction. ωB97M-V is the main method, and each molecule has the spin that is lowest in it. Open shells are unrestricted, and so is a singlet saddle, pair's complex or molecule with a partly filled d shell, where ωB97X-D3(BJ) finds that lower. Those states were tested for stability only in that functional, from which the others start. The d⁰ molecules of Cr, Ru and Os were tested too, unless a doubt says otherwise, but are taken as open shells only where all four functionals prefer that by 8 kJ/mol or more, since exact exchange favours it. Other singlet molecules are restricted and untested. r²SCAN has no exact exchange, and usually puts barriers too low. Spin–orbit coupling is left out, but for the levels of free O, OH and halogen atoms, which are from separate first-order PBE0 runs in our DFT code.", "thermal_terms": "Ideal gases at 1 bar, of rigid rotors with unscaled harmonic vibrations, each in one conformer. The entropy of modes under about 100 cm⁻¹ is damped by Grimme's formula. All the methods share these terms.", "rates": "Transition-state theory from the free reactants over each saddle, with Eckart's tunnelling. That is in series with their meeting, as hard spheres 5 Å across, and with the products' parting, by detailed balance with such a meeting (or for a single product, with its falling apart at kT/h). They're forward rates, in the limit of high pressure, with any complex in a steady state. An error of 10 kJ/mol changes one eightfold at 300 °C. The shared entropies' error can be tenfold too, and isn't in the spread."}, "known_errors": ["Against measurements on small molecules, ωB97M-V missed three of our five marks. Its reaction enthalpies are off by 7 kJ/mol on average (8%) in 27 cases with no transition metal, which passed, and by 20 (24%) in 14 with one, which missed. Its 16 rates of abstraction are off threefold on average, which passed. Its 12 other rates are off twentyfold, and their changes between like cases by 106%, which missed. The worst are its only two of transition metals: Ti(NMe2)4 with NH3 is ten million times too slow, for no known reason, and Fe(CO)4 with H2, which changes spin, 20,000 times too fast. Its 20 activation energies are off by 7 kJ/mol (42%), which missed. In that order CCSD(T), which lacks that Ti case, is off by 6%, 16%, elevenfold, eightfold and 21%. Four more cases have no calculated rate. Nearly all the rates are of silanes and germanes, and none is of Mo, W, Ru, Rh or Ir, nor of an exchange between centres, a silylation, an addition to an oxo or a transfer of O.", "In 47 random cases with a rate, most of them small, a separate search from other random starts gave one over ten times higher in 1 (2%), by 300,000 times, and over ten times lower in 2.", "DFT refines only the potential's lowest saddle for a stage, unless that fails. "], "molecules": {"Al(CH3)2Cl": {"spin": "singlet", "reacting_bonds": ["Al–C 1.94 Å, order 1.10"], "charges_e": ["Al +0.58"], "dipole_D": 2.18, "symmetry_number": 2}, "Al(N(CH3)2)3": {"spin": "singlet", "reacting_bonds": ["Al–N 1.78 Å, order 1.11"], "charges_e": ["Al +0.58"], "dipole_D": 0.0, "symmetry_number": 6}, "Al(N(CH3)2)(CH3)Cl": {"spin": "singlet", "reacting_bonds": ["Al–N 1.76 Å, order 1.19"], "charges_e": ["Al +0.56"], "dipole_D": 2.26, "symmetry_number": 1}, "Al(N(CH3)2)2(CH3)": {"spin": "singlet", "reacting_bonds": ["Al–C 1.95 Å, order 1.10"], "charges_e": ["Al +0.57"], "dipole_D": 0.17, "symmetry_number": 2}}, "reaction_enthalpy_at_298_K_kJ_mol": {"ωB97M-V": -12.1, "PW6B95-D3(BJ)": -11.6, "PBE0-D3(BJ)": -12.5, "r²SCAN-D4": -12.8, "range": "1.2 kJ/mol, 10% of their mean size", "signs": "agree"}, "of_which_zero_point_kJ_mol": 2.1, "reaction_entropy_at_298_K_J_mol_K": 11.7, "ωB97M-V_reaction_free_energy_at_1_bar_kJ_mol": {"100 °C": -16.6, "200 °C": -18.0, "300 °C": -19.3, "400 °C": -20.7}, "paths": [{"whole_spin": "singlet", "tries": 100, "path": "The lowest found. A lower one may exist.", "stages": [{"no_barrier": "On the potential the free reactants can fall together into an intermediate with both the old and the new bonds with no barrier. ωB97X-D3(BJ) single points at 24 places on that approach, from +4 to -177 kJ/mol over those molecules in their lowest spins, show none over 4 kJ/mol, though one between two of them wouldn't show, and that functional and basis tend to bind more than ωB97M-V does."}, {"no_barrier": "On the potential the free products can fall together into an intermediate with both the old and the new bonds with no barrier. ωB97X-D3(BJ) single points at 23 places on that approach, from +5 to -173 kJ/mol over those molecules in their lowest spins, show none over 4 kJ/mol, though one between two of them wouldn't show, and that functional and basis tend to bind more than ωB97M-V does."}], "lowest_complexes_found": [{"what": "the products' complex", "enthalpy_over_the_free_reactants_at_298_K_kJ_mol": {"ωB97M-V": -252.9, "PW6B95-D3(BJ)": -249.1, "PBE0-D3(BJ)": -251.9, "r²SCAN-D4": -248.2, "range": "4.7 kJ/mol, 2% of their mean size", "signs": "agree"}, "entropy_at_298_K_J_mol_K": -221.5, "parting": ["Al–C 4.27 Å, order 0.00", "Al–N 1.98 Å, order 0.63"], "forming": ["Al–N 1.94 Å, order 0.67", "Al–C 1.96 Å, order 1.20"], "other_bonds_between_the_two": ["Al–N 1.94 Å, order 0.67"], "charge_on_the_first_reactants_atoms_e": -0.2}, {"what": "the reactants' complex", "enthalpy_over_the_free_reactants_at_298_K_kJ_mol": {"ωB97M-V": -179.3, "PW6B95-D3(BJ)": -179.0, "PBE0-D3(BJ)": -179.9, "r²SCAN-D4": -176.3, "range": "3.6 kJ/mol, 2% of their mean size", "signs": "agree"}, "entropy_at_298_K_J_mol_K": -197.3, "parting": ["Al–C 1.95 Å, order 1.17", "Al–N 1.95 Å, order 0.67"], "forming": ["Al–N 1.95 Å, order 0.65", "Al–C 3.89 Å, order 0.00"], "other_bonds_between_the_two": ["Cl–Al 2.29 Å, order 0.64"], "charge_on_the_first_reactants_atoms_e": -0.03}, {"what": "an intermediate with both the old and the new bonds", "enthalpy_over_the_free_reactants_at_298_K_kJ_mol": {"ωB97M-V": -148.4, "PW6B95-D3(BJ)": -148.8, "PBE0-D3(BJ)": -152.5, "r²SCAN-D4": -149.9, "range": "4.1 kJ/mol, 3% of their mean size", "signs": "agree"}, "entropy_at_298_K_J_mol_K": -202.1, "parting": ["Al–C 2.10 Å, order 0.62", "Al–N 1.96 Å, order 0.64"], "forming": ["Al–N 1.92 Å, order 0.67", "Al–C 2.14 Å, order 0.66"], "other_bonds_between_the_two": ["Al–Al 2.66 Å, order 0.16"], "charge_on_the_first_reactants_atoms_e": -0.04}]}], "rates": {"no_saddle": "The methods enter only by the reaction's free energy, so their agreement says nothing of the rate's error.", "°C": [100, 200, 300, 400], "log10_rate_constant_cm3_per_molecule_and_s": {"hard spheres": [-9.5, -9.5, -9.5, -9.4]}, "ωB97M-V_log10_chance_per_collision": [0.0, 0.0, 0.0, 0.0], "ωB97M-V_limited_at_300_°C_by": "the reactants' meeting, so this is only a ceiling, and the need to line up can make the real rate far lower"}, "doubts": ["Some of these results are doubtful; see the notes after them."], "notes_on_the_results": {"doubts": ["At 100 °C and 1 bar a complex's free energy in ωB97M-V is 154 kJ/mol under both the free reactants' and the products'. So once collisions have cooled it the pair can be held there, and the products may come far more slowly than this rate, which counts only free reactants."]}, "run_times": ["search over shapes, conformers and spins, with the learned potential OrbMol-v2, 3 runs (10 to 23 atoms): 28 to 64 s each on 4 vCPUs (AMD EPYC, Intel Xeon).", "ωB97X-D3(BJ) relaxations and vibrations, and single points in four functionals, in PySCF (10 atoms): 141 s on 4 vCPUs (AMD EPYC).", "search over shapes, conformers and spins, with the learned potential OrbMol-v2 (28 atoms): 123 s on 16 vCPUs (AMD EPYC).", "ωB97X-D3(BJ) relaxations and vibrations, and single points in four functionals, in PySCF (28 atoms): 1,302 s on 16 vCPUs (AMD EPYC).", "ωB97X-D3(BJ) relaxations and vibrations, and single points in four functionals, in PySCF, 2 runs (15 to 23 atoms): 472 to 1,244 s each on 8 vCPUs (AMD EPYC, Intel Xeon).", "search for a reaction's path, with the learned potential OrbMol-v2 (38 atoms): 2,892 s on 16 vCPUs (AMD EPYC).", "ωB97X-D3(BJ) single points along a path, in PySCF, 2 runs (38 atoms): 851 to 1,429 s each on 32 vCPUs (AMD EPYC, Intel Xeon).", "ωB97X-D3(BJ) relaxation of a complex, its vibrations, and single points in four functionals, in PySCF, 3 runs (38 atoms): 3,166 to 4,245 s each on 32 vCPUs (AMD EPYC, Intel Xeon)."]}